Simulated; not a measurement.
{"property": "ideal biaxial strength", "host": "CoAl", "host_structure": "B2", "load": "biaxial tension in (1 1 1)", "series": ["Ideal strengths of B2 CoAl", "The ideal strength of B2 crystals in biaxial tension in (1 1 1)"], "definition": "The crystal is stretched equally along x and y, in (1 1 1), as in a strained film. It is free along the normal, and its atoms relax. The stress is the mean of xx and yy. The x axis is along [1 -1 0]. The ideal strength is the first peak of the true stress against the engineering strain, along a path that keeps the cell's periodicity and the symmetry that the load leaves. It is an upper bound for a crystal with no defects, and real ones usually fail far below it.", "method": "r²SCAN, PBEsol and RPBE each relaxed the crystal and followed its own path, in VASP 6.6.1 (a patched build), in a cell of 2 atoms with 6,750 k-points and Methfessel–Paxton smearing of 0.2 eV. All values are from plane waves to 600 eV and the PAW datasets Co_sv_GW and Al. Stresses were corrected for the basis's Pulay stress. An optimiser of ours relaxed whatever the load's symmetry leaves free, until what was left should change the stress by about 1% or 0.02 GPa, though a point, even the peak, can be some 6% high where the crystal is about to give way. The highest point was then nudged, within that symmetry, and relaxed again more tightly. A fall of under 2% or 0.12 GPa isn't counted as a peak. The peak is the highest calculated point, so its strain can be off by half a step, and its stress can be about 2% low. The runs had no spin. r²SCAN's path was tested near its highest stress, and further back if it was unstable there. The test took the phonons by finite displacements (Phonopy), at the 16 wavevectors of a supercell of 32 atoms with 216 k-points, and long waves in every direction from the elastic constants under that stress. It misses instabilities at other wavevectors, and any that has healed by that strain. Wavevectors are in the conventional cell's reciprocal vectors. There is no spin–orbit coupling, zero-point motion or temperature.", "known_errors": "Values of this sort haven't been checked against measurements. In a sample of cases, a finer k-mesh with less smearing moved most peaks by under 1%, but several metals' by up to 7%. Where a curve pauses, the mesh can also decide whether that pause counts as the first peak, and so change the value severalfold. Single points in a second code, our DFT code, on the same structures gave most peak stresses within 2%, and all over 1 GPa within 6%. A metal's first slope is less certain than its peak. ", "doubts": ["Some of these results are doubtful; see the notes after them."], "peak_stress_GPa": {"r2SCAN": 37.2, "PBEsol": 35.4, "RPBE": 30.5}, "agreement": "The methods span 6.7 GPa, or 19% of their mean size.", "strain_at_the_peak_percent": {"r2SCAN": 20.0, "PBEsol": 20.0, "RPBE": 20.0}, "how_the_path_ends": {"r2SCAN, PBEsol and RPBE": "The stress passes through a smooth peak."}, "earlier_instability": "In r²SCAN no tested phonon or long wave is clearly unstable at a strain of 16.0%, where the stress is 98% of its highest.", "peak_stress_over_modulus_under_this_load_r2SCAN": 0.079, "unstrained_crystal": {"space_group": "Pm-3m (221)", "conventional_cell_to_which_the_indices_refer": {"r2SCAN": {"a_ang": 2.82}, "PBEsol": {"a_ang": 2.824}, "RPBE": {"a_ang": 2.873}}, "modulus_under_this_load_from_the_elastic_constants_r2SCAN_GPa": 471, "the_same_from_a_parabola_through_the_path's_first_three_points_r2SCAN_GPa": 472, "structure_r2SCAN": {"cell_ang": [[1.994, 1.151, 1.628], [-1.994, 1.151, 1.628], [0.0, -2.302, 1.628]], "atoms_ang": ["Co 0.000 0.000 0.000", "Al 0.000 0.000 2.442"]}}, "path_r2SCAN": {"columns": ["strain_percent", "stress_GPa", "energy_meV_per_atom", "volume_change_percent", "strain_along_z_percent", "the_Co–Al_bond_that_stretches_most_ang"], "rows": ["0.0 | 0.0 | 0.0 | 0.0 | 0.0 | 2.442", "0.8 | 3.66 | 1.9 | 1.3 | -0.3 | 2.458", "2.0 | 8.7 | 12.3 | 3.2 | -0.8 | 2.483", "4.0 | 16.0 | 47.5 | 6.6 | -1.4 | 2.525", "6.0 | 21.9 | 102.2 | 10.2 | -1.9 | 2.568", "8.0 | 26.7 | 173.4 | 13.9 | -2.4 | 2.61", "10.0 | 30.4 | 258.1 | 17.7 | -2.7 | 2.653", "12.0 | 33.2 | 353.8 | 21.5 | -3.1 | 2.697", "14.0 | 35.1 | 458.0 | 25.6 | -3.3 | 2.74", "16.0 | 36.4 | 568.8 | 29.6 | -3.7 | 2.783", "18.0 | 37.0 | 684.1 | 33.8 | -3.9 | 2.827", "20.0 | 37.2 | 802.2 | 38.1 | -4.1 | 2.871", "22.0 | 36.9 | 921.8 | 42.5 | -4.2 | 2.915", "24.0 | 36.3 | 1041.9 | 46.8 | -4.5 | 2.959"]}, "tests_of_stability_r2SCAN": {"columns": ["strain_percent", "lowest_phonon", "stiffness_of_the_softest_long_wave_GPa"], "rows": ["16.0 | 1.81 THz at q = (0.25, 0.25, 0.25) | 15.2"]}, "path_PBEsol_strain_percent_and_stress_GPa": "0.0 -0.01; 0.8 3.44; 2.0 8.21; 4.0 15.1; 6.0 20.7; 8.0 25.3; 10.0 28.8; 12.0 31.4; 14.0 33.3; 16.0 34.5; 18.0 35.2; 20.0 35.4; 22.0 35.2; 24.0 34.7; 26.0 33.9", "path_RPBE_strain_percent_and_stress_GPa": "0.0 0.05; 0.8 3.06; 2.0 7.24; 4.0 13.3; 6.0 18.2; 8.0 22.1; 10.0 25.1; 12.0 27.3; 14.0 28.9; 16.0 29.9; 18.0 30.4; 20.0 30.5; 22.0 30.2; 24.0 29.6", "at_the_highest_stress_r2SCAN": {"space_group": "R-3m (166)", "stresses_xx_yy_zz_yz_xz_xy_GPa_tension_positive": [37.2, 37.2, 0.04, 0.0, 0.0, 0.0], "bonds_in_the_cell_with_their_lengths_unstrained_and_here_ang": ["6 Co–Al: 2.44 to 2.87", "3 Co–Co: 2.82 to 3.17", "3 Al–Al: 2.82 to 3.17", "2 Co–Al: 2.44 to 2.34"], "structure": {"cell_ang": [[2.393, 1.381, 1.562], [-2.393, 1.381, 1.562], [0.0, -2.763, 1.562]], "atoms_ang": ["Co 0.000 0.000 0.000", "Al 0.000 0.000 2.343"]}}, "notes_on_the_results": {"doubts": ["At the highest stress, r²SCAN has a state with moments of up to 1.06 μB that is 52.5 meV an atom lower. On the same structure its stress is about 34.1 GPa, against 37.2 without spin.", "That order isn't included."]}, "run_times": ["r²SCAN relaxation of the crystal, in VASP (2 atoms): 185 s on 16 vCPUs (Intel Xeon).", "r²SCAN relaxations along the path, in VASP (2 atoms): 1,037 s on 16 vCPUs (AMD EPYC).", "r²SCAN single point at the peak, and a trial of moments, in VASP (2 atoms): 373 s on 16 vCPUs (Intel Xeon).", "r²SCAN phonons and stiffness of the unstrained crystal, in VASP (32 atoms): 1,684 s on 32 vCPUs (AMD EPYC).", "r²SCAN phonons and stiffness of the strained crystal, in VASP (32 atoms): 7,280 s on 32 vCPUs (AMD EPYC).", "PBEsol relaxation of the crystal, in VASP (2 atoms): 27 s on 16 vCPUs (Intel Xeon).", "PBEsol relaxations along the path, in VASP (2 atoms): 391 s on 16 vCPUs (Intel Xeon).", "RPBE relaxation of the crystal, in VASP (2 atoms): 32 s on 16 vCPUs (Intel Xeon).", "RPBE relaxations along the path, in VASP (2 atoms): 483 s on 16 vCPUs (AMD EPYC)."]}